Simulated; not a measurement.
{"material": "Fm-3m ScB₁₂(110) on P-4m2 InGaAs₂(100) [zincblende (110)]", "family": "metals on semiconductors and insulators", "design": {"substrate": "InGaAs2", "film": "ScB12", "fit": 1}, "method": "One abrupt interface between two stoichiometric slabs in vacuum, at 0 K, with the film strained to the substrate. Indices are on the axes of each space group's standard setting. Each crystal was relaxed beforehand in r²SCAN+rVV10 in VASP. The learned potential PET-MAD ranked its faces and endings, and with D3 chose the arrangement, and but for magnetic metals and some other magnets set the film's thinning and inner displacements and each slab's far face, which DFT holds as they are. r²SCAN+rVV10 in our DFT code (PAW, 480 eV, dipole correction) relaxed up to 6 Å on each side of the interface, and the same atoms of each slab alone, for up to three pairs of endings. The values are those of the pair with the highest work of separation less the cost of its two cuts, which is the potential's less what the bare slabs gain in DFT. Band edges are those of the unstrained bulk crystals in HSE06, plus any spin–orbit shift from r²SCAN in VASP, lined up by the atoms' potentials in each slab's middle, and followed to the interface along any field there.", "check_against_measurements": {"summary": "The barriers were compared with published measurements on 249 pairs, whatever face was measured and with a pair's two barriers related by its measured gap, and were 0.45 eV off for electrons and 0.53 for holes (root mean square), with the largest misses on wide gaps. Their differences between two substrates under one metal beat predicting none, though for electrons only narrowly without the gaps of over 5 eV, but those between two metals on one substrate didn't: they were 0.44 eV off against 0.38, though 70% of those measured at 0.2 eV or more had the right sign. The works were compared with those of 62 pairs, mostly from liquid drops on ceramics or glass and then raised by 28% (the median by which the solid metals' calculated surface energies exceed their liquids' measured surface tensions), and were 0.76 J/m² too high on average, most of all on nitrides, SiC and diamond, and their differences were worse than predicting none (1.04 against 0.54 J/m²). The dipole is unchecked. Where two metals' barriers were calculated to differ by 0.65 eV or more, the measured difference was typically a third of that, so a ranking of metals is the calculation's, and may not hold in real contacts. The 25 electron barriers that were calculated at 0.6 eV or less, with 1.5 eV or more for holes, were 0.5 eV too low on average. About a fifth of the library was added after this comparison: most of its magnets, ordered alloys and semimetals, every crystal of over 24 atoms, and those with Pr, Nd or a noble gas. Eleven electron barriers with those metals, seven of them Cr's, were then 0.77 eV off, or 0.43 without Cr on BN, which was 2.2 eV too low. Three more were stopped unfinished.", "properties": {"electron barrier": {"bar": "missed, with an error in a change of substrate of 0.63 eV, against a bar of 0.40 and 1.31 for predicting no change", "least_change_taken_as_resolved": "0.65 eV"}, "hole barrier": {"bar": "missed, with an error in a change of substrate of 0.80 eV, against a bar of 0.40 and 1.71 for predicting no change", "least_change_taken_as_resolved": "0.8 eV"}}, "failed": {"a barrier's change between two metals on one substrate": "an error of 0.44 eV, against a bar of 0.40 and 0.38 for predicting no change", "work of separation": "an error in a change of 1.04 J/m², against a bar of 0.45 and 0.54 for predicting no change"}}, "known_limit": "Against measurements of liquid metals on crystals with a gap, this method's works of separation did worse than predicting no change. They are those of ideal, clean faces, and can be many times the measured ones, above all on diamond, SiC and nitrides.", "warnings": ["Under this face, InGaAs₂'s ordered cell has planes with unlike shares of In and Ga, where a random alloy's are alike. So its bare levels and the values belong to this ordering and ending, and needn't be the alloy's.", "InGaAs₂ is a small ordered cell, which stands for a crystal whose mixed atoms are usually disordered. Its gap and band edges may differ from a random one's by a few tenths of an eV.", "Nothing tests how far the two crystals would react in time, or whether this interface could be grown. Other faces, endings or oxygen contents can give very different values."], "caution": "Some of these results are doubtful; see the notes after them.", "substrate": {"formula": "InGaAs2", "space_group": "P-4m2", "lattice_lengths_A": [4.129, 4.129, 5.929], "face": "(100)", "cells_in_the_ending": 1, "outer_planes_before_relaxing": "GaAs, InAs at 2.1 Å", "on_the_relaxed_bare_face": "each element's outermost atom lies at a depth of 0.0 Å for As, 0.8 Å for Ga and 2.2 Å for In", "hse06_gap_eV": 0.56, "r2scan_rvv10_gap_without_spin_orbit_coupling_eV": 0.33, "spin_orbit_coupling_included": true, "bare_ionisation_energy_eV": 5.18, "bare_electron_affinity_eV": 4.62}, "film": {"formula": "ScB12", "space_group": "Fm-3m", "lattice_lengths_A": [7.398, 7.398, 7.398], "face": "(110)", "cells_in_the_ending": 1, "outer_planes_before_relaxing": "B₅, B₅ at 0.9 Å, ScB₂ at 1.8 Å, B₅ at 2.6 Å", "on_the_relaxed_bare_face": "each element's outermost atom lies at a depth of 0.0 Å for B and 1.7 Å for Sc", "note": "The lattice lengths are the unstrained crystal's, and the bare levels the strained film's.", "bare_work_function_eV": 5.43}, "fit": "2 cells of ScB₁₂(110) on 3 of InGaAs₂(100), with [001] along [011], in 73.4 Å² and 176 atoms; the film is strained by −1.8% and −3.3% in the plane and +0.6% along its normal", "values": {"electron_barrier_eV": -0.14, "hole_barrier_eV": 0.7, "work_of_separation_J_per_m2": 2.03, "shortest_distance_across_A": 2.03, "interface_dipole_eV": 0.95}, "standard_errors": {"electron_barrier_eV": 0.2, "hole_barrier_eV": 0.2, "interface_dipole_eV": 0.2}, "definitions": {"electron_barrier_eV": "The substrate's conduction edge less the Fermi level.", "hole_barrier_eV": "The Fermi level less the substrate's valence edge.", "work_of_separation_J_per_m2": "The energy to part the interface into two relaxed slabs, with the film still strained.", "shortest_distance_across_A": "The shortest distance between an atom of the substrate and one of the film.", "interface_dipole_eV": "How far joining raises the film's levels against the substrate's, from where a common vacuum level puts them.", "standard_errors": "Rough allowances for tied endings, a field in a slab, charge in r²SCAN's bands or a semimetal's gap on the k-mesh. They aren't statistical, and leave out the method's own error."}, "search": ["the learned potential PET-MAD, with D3's dispersion, relaxed 32 placings of 4 pairs of endings, and has a work of separation of 2.04 J/m² for this one", "InGaAs₂ ends, before relaxing and in one cell of its face, in GaAs, InAs at 2.1 Å", "ScB₁₂ ends, before relaxing and in one cell of its face, in B₅, B₅ at 0.9 Å, ScB₂ at 1.8 Å, B₅ at 2.6 Å", "InGaAs₂'s indices are on its ordered cell's axes, and its (100) is the (110) face of its parent zincblende"], "other_endings": ["in the same DFT with InGaAs₂ ending in InAs, GaAs at 2.1 Å, which ranks 0.22 J/m² behind: electron barrier −0.25 eV, hole barrier 0.81 eV, dipole +1.30 eV and work of separation 1.81 J/m², with a bare ionisation energy of 4.94 eV for InGaAs₂ and B–As nearest across (its joined cell's furthest atom, of As, moved 1.30 Å; less sure, for charge in r²SCAN's own bands, a negative barrier, a rearranged joined cell and the start of a reaction or of mixing)", "in the same DFT with ScB₁₂ ending in ScB₂, B₅ at 0.9 Å, B₅ at 1.7 Å, ScB₂ at 2.6 Å, which ranks 0.45 J/m² behind: electron barrier −0.02 eV, hole barrier 0.58 eV, dipole −1.01 eV and work of separation 1.42 J/m², with a bare work function of 3.59 eV for ScB₁₂ and B–As nearest across (its joined cell's furthest atom, of Ga, moved 1.57 Å; less sure, for charge in r²SCAN's own bands, a negative barrier, a rearranged joined cell, a rearranged bare slab and a slab that may have changed form)"], "bonding": "shortest distance across 2.03 Å (B–As, the film's atom first); contacts within 1.17 times their covalent radii and 0.7 Å of both atoms' shortest: B–As 5.4 per nm² at 2.03–2.16 Å, B–Ga 6.8 per nm² at 2.05–2.33 Å", "structure": {"cell_A": [[4.129, 5.929, 0.0], [-8.257, 5.929, 0.0], [0.0, 0.0, 48.0]], "symbols": "In As Ga As In As Ga As In As Ga As In As Ga As In As Ga As In As Ga As In As Ga As In As Ga As In As Ga As In As Ga As In As Ga As In As Ga As In As Ga As In As Ga As In As Ga As In As Ga As In As Ga As In As Ga As Sc B B B B B B B B B B B B Sc B B B B B B B B B B B B Sc B B B B B B B B B B B B Sc B B B B B B B B B B B B Sc B B B B B B B B B B B B Sc B B B B B B B B B B B B Sc B B B B B B B B B B B B Sc B B B B B B B B B B B B", "substrate_atoms": 72, "positions_from_the_learned_potential_A": [[-4.13, 5.51, 7.55], [-2.07, 10.03, 6.91], [-2.06, 8.91, 9.11], [-4.13, 7.53, 9.16], [-4.13, 5.92, 11.25], [-2.06, 10.24, 11.23], [-2.06, 8.89, 13.3], [-4.13, 7.53, 13.3], [-4.13, 5.93, 15.37], [-2.06, 10.26, 15.37], [-2.06, 8.89, 17.43], [-4.13, 7.53, 17.43], [-4.13, 5.93, 19.49], [-2.06, 10.26, 19.49], [-2.06, 8.89, 21.56], [-4.13, 7.53, 21.56], [-4.13, 5.93, 23.62], [-2.06, 10.26, 23.62], [-2.04, 8.88, 25.66], [-4.12, 7.54, 25.74], [-4.04, 5.97, 27.86], [-6.18, 4.44, 27.63], [-1.78, 9.35, 29.78], [-4.09, 7.68, 29.95], [-4.13, 11.44, 7.55], [2.06, 4.1, 6.91], [2.07, 2.98, 9.11], [0.0, 1.6, 9.16], [-4.13, 11.85, 11.25], [2.06, 4.31, 11.23], [2.06, 2.96, 13.3], [0.0, 1.6, 13.3], [0.0, 0.0, 15.37], [2.06, 4.33, 15.37], [2.06, 2.96, 17.43], [0.0, 1.6, 17.43], [0.0, 0.0, 19.49], [2.06, 4.33, 19.49], [2.06, 2.96, 21.56], [0.0, 1.6, 21.56], [0.0, 0.0, 23.62], [2.06, 4.33, 23.62], [-6.22, 8.85, 25.68], [-0.04, 1.56, 25.71], [4.03, 5.81, 27.73], [1.98, 4.21, 27.79], [-6.25, 8.81, 29.87], [-0.16, 1.41, 29.8], [-0.01, 5.51, 7.55], [-2.07, 4.1, 6.91], [-2.06, 2.98, 9.11], [0.0, 7.53, 9.16], [0.0, 5.92, 11.25], [-2.06, 4.31, 11.23], [-2.06, 2.96, 13.3], [0.0, 7.53, 13.3], [-0.0, 5.93, 15.37], [-2.06, 4.33, 15.37], [-2.06, 2.96, 17.43], [0.0, 7.53, 17.43], [-0.0, 5.93, 19.49], [-2.06, 4.33, 19.49], [-2.06, 2.96, 21.56], [0.0, 7.53, 21.56], [-0.0, 5.93, 23.62], [-2.06, 4.33, 23.62], [-2.07, 2.95, 25.63], [0.02, 7.53, 25.68], [0.06, 5.94, 27.77], [-2.01, 4.39, 27.61], [-1.91, 3.1, 29.65], [0.04, 7.72, 29.64], [-3.28, 2.59, 41.04], [-2.85, 6.5, 41.09], [-4.01, 7.59, 41.03], [-5.02, 3.75, 40.27], [-5.4, 6.8, 40.5], [-1.33, 6.79, 40.32], [-3.92, 9.18, 40.63], [-2.42, 5.08, 40.43], [-5.45, 5.32, 39.68], [-1.37, 8.3, 39.46], [-2.52, 9.63, 39.73], [-3.83, 4.63, 39.52], [-0.85, 5.25, 39.57], [-3.19, 6.83, 38.47], [-6.78, 5.02, 38.66], [-4.0, 3.03, 38.74], [-0.99, 5.32, 37.83], [-1.18, 8.32, 37.74], [-5.34, 5.42, 37.79], [-3.85, 4.5, 37.78], [-2.54, 9.4, 37.85], [-1.15, 6.86, 36.94], [-5.3, 6.82, 36.9], [-2.5, 4.96, 36.95], [-3.82, 8.91, 36.9], [-5.22, 3.9, 36.89], [-3.22, 2.45, 36.27], [-2.55, 6.42, 36.05], [-3.88, 7.4, 36.0], [-5.03, 3.8, 35.12], [-5.3, 6.74, 35.19], [-1.18, 6.86, 35.09], [-3.75, 8.98, 35.21], [-2.5, 4.98, 35.1], [-5.42, 5.3, 34.29], [-1.28, 8.31, 34.15], [-2.44, 9.6, 34.32], [-3.83, 4.62, 34.1], [-1.12, 5.41, 34.15], [-3.26, 6.96, 33.68], [-6.54, 4.88, 32.93], [-3.83, 2.94, 33.83], [-1.07, 5.31, 32.5], [-0.68, 8.45, 32.46], [-4.87, 5.42, 32.56], [-3.73, 4.01, 32.38], [-2.37, 9.03, 32.64], [-0.11, 7.13, 31.6], [-4.96, 6.99, 31.82], [-2.08, 3.87, 31.78], [-3.85, 8.6, 31.88], [-5.4, 4.02, 31.71], [-7.41, 5.55, 41.04], [1.28, 3.54, 41.09], [0.12, 4.62, 41.03], [-0.89, 0.78, 40.27], [-1.27, 3.84, 40.5], [-5.46, 9.76, 40.32], [0.21, 6.21, 40.63], [-6.55, 8.04, 40.43], [-1.32, 2.35, 39.68], [2.75, 5.33, 39.46], [1.61, 6.67, 39.73], [0.3, 1.66, 39.52], [-4.97, 8.22, 39.57], [0.94, 3.87, 38.47], [-2.66, 2.05, 38.66], [-8.13, 5.99, 38.74], [-5.12, 8.28, 37.83], [2.95, 5.36, 37.74], [-1.21, 2.45, 37.79], [0.28, 1.54, 37.78], [1.59, 6.43, 37.85], [-5.28, 9.83, 36.94], [-1.17, 3.86, 36.9], [-6.62, 7.92, 36.95], [0.31, 5.95, 36.9], [-1.09, 0.93, 36.89], [-7.34, 5.41, 36.21], [1.63, 3.42, 35.97], [0.28, 4.4, 36.1], [-1.28, 1.05, 35.13], [-1.02, 3.93, 35.06], [-5.16, 9.94, 35.2], [0.29, 5.8, 35.08], [-6.67, 7.74, 35.24], [-0.89, 2.47, 34.13], [3.24, 5.46, 34.29], [1.66, 6.15, 34.13], [0.27, 1.18, 34.35], [-5.19, 8.33, 34.46], [1.08, 3.88, 33.64], [-2.49, 1.89, 33.81], [-7.96, 5.91, 32.95], [-5.16, 8.31, 32.82], [2.8, 5.29, 32.5], [-1.48, 2.33, 32.43], [0.24, 1.78, 32.7], [1.62, 6.67, 32.36], [-5.45, 9.62, 31.84], [-0.69, 4.45, 31.16], [-6.53, 8.18, 31.95], [0.36, 5.57, 31.66], [-0.8, 0.84, 31.69]], "relaxed_positions_A": [[-4.13, 5.51, 7.55], [-2.07, 10.03, 6.91], [-2.06, 8.91, 9.11], [-4.13, 7.53, 9.16], [-4.13, 5.92, 11.25], [-2.06, 10.24, 11.23], [-2.06, 8.89, 13.3], [-4.13, 7.53, 13.3], [-4.13, 5.93, 15.37], [-2.06, 10.26, 15.37], [-2.06, 8.89, 17.43], [-4.13, 7.53, 17.43], [-4.13, 5.93, 19.49], [-2.06, 10.26, 19.49], [-2.06, 8.89, 21.56], [-4.13, 7.53, 21.56], [-4.13, 5.93, 23.62], [-2.06, 10.26, 23.62], [-2.02, 8.88, 25.66], [-4.11, 7.56, 25.72], [-4.03, 5.97, 27.8], [-6.19, 4.46, 27.61], [-1.53, 9.53, 29.77], [-4.24, 7.5, 30.01], [-4.13, 11.44, 7.55], [2.06, 4.1, 6.91], [2.07, 2.98, 9.11], [0.0, 1.6, 9.16], [-4.13, 11.85, 11.25], [2.06, 4.31, 11.23], [2.06, 2.96, 13.3], [0.0, 1.6, 13.3], [0.0, 0.0, 15.37], [2.06, 4.33, 15.37], [2.06, 2.96, 17.43], [0.0, 1.6, 17.43], [0.0, 0.0, 19.49], [2.06, 4.33, 19.49], [2.06, 2.96, 21.56], [0.0, 1.6, 21.56], [0.0, 0.0, 23.62], [2.06, 4.33, 23.62], [-6.22, 8.87, 25.7], [-0.03, 1.55, 25.71], [4.0, 5.82, 27.75], [1.98, 4.19, 27.82], [-6.33, 8.75, 29.9], [-0.2, 1.4, 29.83], [-0.01, 5.51, 7.55], [-2.07, 4.1, 6.91], [-2.06, 2.98, 9.11], [0.0, 7.53, 9.16], [0.0, 5.92, 11.25], [-2.06, 4.31, 11.23], [-2.06, 2.96, 13.3], [0.0, 7.53, 13.3], [0.0, 5.93, 15.37], [-2.06, 4.33, 15.37], [-2.06, 2.96, 17.43], [0.0, 7.53, 17.43], [0.0, 5.93, 19.49], [-2.06, 4.33, 19.49], [-2.06, 2.96, 21.56], [0.0, 7.53, 21.56], [0.0, 5.93, 23.62], [-2.06, 4.33, 23.62], [-2.05, 2.96, 25.64], [0.04, 7.53, 25.67], [0.08, 5.97, 27.76], [-1.99, 4.41, 27.61], [-1.9, 3.16, 29.68], [0.11, 7.76, 29.61], [-3.26, 2.52, 41.11], [-2.83, 6.44, 41.16], [-3.99, 7.53, 41.11], [-5.0, 3.68, 40.34], [-5.38, 6.74, 40.58], [-1.31, 6.73, 40.4], [-3.9, 9.11, 40.71], [-2.41, 5.02, 40.51], [-5.44, 5.26, 39.75], [-1.36, 8.23, 39.53], [-2.5, 9.57, 39.81], [-3.81, 4.56, 39.59], [-0.83, 5.19, 39.64], [-3.17, 6.77, 38.55], [-6.77, 4.95, 38.73], [-3.98, 2.96, 38.82], [-0.97, 5.26, 37.91], [-1.16, 8.26, 37.81], [-5.32, 5.35, 37.87], [-3.84, 4.44, 37.85], [-2.52, 9.33, 37.92], [-1.13, 6.8, 37.01], [-5.28, 6.76, 36.97], [-2.48, 4.89, 37.02], [-3.8, 8.85, 36.98], [-5.2, 3.83, 36.97], [-3.2, 2.38, 36.36], [-2.58, 6.4, 36.14], [-3.91, 7.36, 36.04], [-5.01, 3.72, 35.17], [-5.35, 6.67, 35.27], [-1.27, 6.74, 35.08], [-3.75, 8.98, 35.29], [-2.47, 5.04, 35.11], [-5.46, 5.22, 34.38], [-1.32, 8.24, 34.16], [-2.44, 9.57, 34.38], [-3.85, 4.6, 34.15], [-1.1, 5.31, 34.16], [-3.26, 6.9, 33.71], [-6.55, 4.84, 32.98], [-3.84, 2.9, 33.9], [-1.0, 5.08, 32.55], [-0.67, 8.42, 32.48], [-4.87, 5.38, 32.67], [-3.73, 3.98, 32.44], [-2.37, 8.97, 32.68], [-0.05, 7.15, 31.54], [-4.98, 6.94, 31.9], [-2.08, 3.85, 31.84], [-3.86, 8.52, 31.88], [-5.4, 4.01, 31.76], [-7.39, 5.49, 41.11], [1.3, 3.47, 41.16], [0.14, 4.56, 41.11], [-0.87, 0.72, 40.34], [-1.25, 3.77, 40.58], [-5.44, 9.69, 40.4], [0.23, 6.15, 40.71], [-6.54, 7.98, 40.51], [-1.31, 2.29, 39.75], [2.77, 5.27, 39.53], [1.63, 6.61, 39.81], [0.32, 1.6, 39.59], [-4.96, 8.15, 39.64], [0.96, 3.8, 38.55], [-2.64, 1.99, 38.73], [-8.11, 5.93, 38.82], [-5.1, 8.22, 37.91], [2.96, 5.29, 37.81], [-1.19, 2.39, 37.87], [0.29, 1.48, 37.85], [1.61, 6.37, 37.92], [-5.26, 9.76, 37.01], [-1.15, 3.8, 36.97], [-6.61, 7.86, 37.02], [0.33, 5.88, 36.98], [-1.07, 0.87, 36.97], [-7.34, 5.37, 36.31], [1.64, 3.36, 36.04], [0.31, 4.32, 36.17], [-1.28, 1.01, 35.19], [-1.02, 3.88, 35.14], [-5.18, 9.88, 35.24], [0.27, 5.73, 35.16], [-6.68, 7.7, 35.27], [-0.89, 2.42, 34.19], [3.23, 5.41, 34.34], [1.64, 6.13, 34.21], [0.26, 1.13, 34.41], [-5.16, 8.26, 34.53], [1.06, 3.86, 33.73], [-2.5, 1.85, 33.89], [-7.97, 5.88, 32.99], [-5.15, 8.27, 32.9], [2.8, 5.27, 32.54], [-1.51, 2.3, 32.49], [0.21, 1.75, 32.77], [1.61, 6.65, 32.43], [-5.47, 9.59, 31.89], [-0.77, 4.55, 31.03], [-6.55, 8.17, 32.04], [0.31, 5.55, 31.67], [-0.82, 0.82, 31.75]], "largest_force_eV_per_A": 0.046}, "notes_on_the_results": {"warnings": ["The Fermi level has reached r²SCAN's own conduction band, whose carriers hold it back, so the barriers are less sure. The edges are read just behind the relaxed atoms.", "A negative barrier's size isn't reliable, since the edges were corrected after the charge had settled, and the k-mesh misses the band's extremum. It means that there is little or no barrier, and that the other is about the gap.", "ScB₁₂ has few states at its Fermi level, which its faces, strain or doping can therefore move, and it's calculated without spin–orbit coupling."]}, "run_times": ["structure search with the learned potential PET-MAD and D3 (176 atoms): 640 s on 16 vCPUs (AMD EPYC).", "r²SCAN+rVV10 potentials and edges of a bulk crystal in our DFT code (4 atoms): 6 s on 16 vCPUs (AMD EPYC).", "HSE06 band edges of a bulk crystal in our DFT code (4 atoms): 7 s on 16 vCPUs (AMD EPYC).", "r²SCAN+rVV10 relaxation of a slab in our DFT code, 8 runs (72 to 176 atoms): 68 to 867 s each on 16 vCPUs (AMD EPYC).", "r²SCAN+rVV10 single point of a slab in our DFT code, 5 runs (72 to 176 atoms): 119 to 507 s each on 60 vCPUs (AMD EPYC, Intel Xeon).", "r²SCAN+rVV10 single point of a slab in our DFT code, 2 runs (104 atoms): 84 to 138 s each on 16 vCPUs (AMD EPYC)."]}